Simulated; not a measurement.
{"formula": "Sr7CaPd2O12", "space_group": "R32", "property": "lattice thermal conductivity", "of": {"temperature_K": 300}, "method": {"name": "the phonons' Boltzmann equation with three-phonon, four-phonon and isotope scattering, and wave-like tunnelling between branches, on forces from r²SCAN", "program": "The DFT code, phono3py 4.13 and FourPhonon 1.3, with our own scripts for the force constants", "known_error": "In our test of r²SCAN near 300 K on 44 crystals that are bonded in three dimensions, it lay typically 13% above single crystals' measured values and 50% above polycrystals', and one in ten was off by a factor of 2."}, "notes": ["Sr and Ca are ordered here on sites with like surroundings, over which a real sample may mix them at random. The conductivity is the ordered model's. Scattering by disorder is left out, so the disordered alloy's may be several times lower, above all where it mixes unlike masses.", "The conductivity is a mean over directions, for the perfect lattice as it is at 0 K, whether or not that survives to this temperature.", "The force constants were fitted to the forces in 64 randomly displaced supercells, with Born charges found by perturbation theory with r²SCAN.", "The strongest bonds set the cubic forces' share, which says little of a loosely held atom.", "The carriers' medians are weighted by the heat that each mode carries, and that of the free path needn't be the product of the other two. These medians follow whichever modes still carry the heat, so more scattering can raise them.", "Branches are counted from the lowest at each wavevector.", "The phonons' mesh has 375 wavevectors, and a listed mode's share of the heat is that of all its equivalent wavevectors together. The modes nearest Γ also stand for the longer waves that the mesh misses, so their shares, and those of the lowest frequencies, depend on the mesh.", "Tunnelling between branches is in the conductivity, and is left out of the shares of the heat and of the medians.", "An element's sites are numbered in the order in which the structure lists them.", "Wavevectors q are in the reciprocal axes of the conventional cell.", "The remaining notes are on the crystal's structure and ground state.", "In our tests on compounds of Rh, Ir, Pd, Pt or Au with oxygen or a halogen, the gap in r²SCAN was typically 30 to 50% narrower than HSE06's, which may itself be too wide."], "values": {"conductivity_W_per_m_K": 4.0, "conductivity_by_axis_W_per_m_K": {"a": 3.7, "b": 3.7, "c": 4.8}, "isotopically_pure_conductivity_W_per_m_K": 4.1, "conductivity_in_100_nm_grains_W_per_m_K": 2.9, "conductivity_by_axis_within_one_100_nm_grain_W_per_m_K": {"a": 2.7, "b": 2.7, "c": 3.4}, "frequency_below_which_heat_is_carried_in_100_nm_grains_cm-1": {"50%": 76, "90%": 186}, "percent_of_heat_by_the_lowest_three_branches_in_100_nm_grains": 67, "lattice_thermal_diffusivity_mm2_per_s": 1.7, "isochoric_heat_capacity_MJ_per_m3_K": 2.39, "heat_carriers": {"median_free_path_nm": 31, "median_speed_km_per_s": 3.0, "median_lifetime_ps": 7.9, "percent_of_heat_capacity_that_carries_half_the_heat": 0.72}, "frequency_below_which_heat_is_carried_cm-1": {"50%": 59, "90%": 148}, "percent_of_heat_by_frequency_cm-1": {"0 to 25": 6, "25 to 50": 31, "50 to 75": 23, "75 to 100": 20, "100 to 125": 6, "125 to 150": 5, "150 to 175": 2, "175 to 200": 2, "200 to 225": 1, "over 225": 5}, "percent_of_heat_by_branch": {"1": 22, "2": 25, "3": 29, "4": 3, "5": 3, "6": 1, "7 to 66": 18}, "modes_that_carry_the_most_heat": [{"branch": 3, "at": "q = (1/5, 0, 0)", "equivalent_wavevectors": 6, "frequency_cm-1": 44, "speed_km_per_s": 5.5, "lifetime_ps": 19, "percent_of_heat": 6.4}, {"branch": 3, "at": "q = (0, 0, 1/5)", "equivalent_wavevectors": 2, "frequency_cm-1": 36, "speed_km_per_s": 6.2, "lifetime_ps": 47, "percent_of_heat": 4.8}, {"branch": 1, "at": "q = (1/5, 0, 0)", "equivalent_wavevectors": 6, "frequency_cm-1": 24, "speed_km_per_s": 3.0, "lifetime_ps": 37, "percent_of_heat": 3.9}, {"branch": 3, "at": "q = (1/5, 0, 1/5)", "equivalent_wavevectors": 6, "frequency_cm-1": 57, "speed_km_per_s": 5.6, "lifetime_ps": 12, "percent_of_heat": 3.4}, {"branch": 3, "at": "q = (0, 1/5, 1/5)", "equivalent_wavevectors": 6, "frequency_cm-1": 55, "speed_km_per_s": 5.5, "lifetime_ps": 12, "percent_of_heat": 3.3}, {"branch": 2, "at": "q = (1/5, 0, 0)", "equivalent_wavevectors": 6, "frequency_cm-1": 27, "speed_km_per_s": 3.3, "lifetime_ps": 24, "percent_of_heat": 2.9}, {"branch": 2, "at": "q = (0, 1/5, 1/5)", "equivalent_wavevectors": 6, "frequency_cm-1": 34, "speed_km_per_s": 3.4, "lifetime_ps": 27, "percent_of_heat": 2.8}, {"branch": 2, "at": "q = (1/5, 0, 1/5)", "equivalent_wavevectors": 6, "frequency_cm-1": 34, "speed_km_per_s": 3.3, "lifetime_ps": 27, "percent_of_heat": 2.7}], "heat_capacity_weighted_anharmonic_linewidth_percent_of_frequency": 1.7, "cubic_forces_at_classical_thermal_displacements_percent_of_harmonic": 15, "four_phonon_percent_of_heat_carrying_phonons_scattering": 5, "tunnelling_percent_of_conductivity": 9}, "structure": {"cell": {"a": 9.721, "c": 11.686}, "sites": [["Sr", "3a", 0, 0, 0], ["Sr", "9d", 0.3686, 0, 0], ["Sr", "9e", 0.6336, 0, 0.5], ["Ca", "3b", 0, 0, 0.5], ["Pd", "6c", 0, 0, 0.2536], ["O", "18f", 0.0255, 0.1833, 0.1518], ["O", "18f", 0.0254, 0.8445, 0.643]], "relaxed_in": "r²SCAN", "starting_structure": "a guess, made by putting other elements into another crystal's structure, and relaxing or resizing it with learned potentials"}, "ground_state": {"method": "r²SCAN", "program": "dft", "energy_above_hull_meV_per_atom": 0, "magnetic_order": "none"}, "notes_on_the_results": {"notes": ["The conductivity would be 5% higher without four-phonon scattering, and unchanged in the relaxation-time approximation.", "Our own correction for the longest sound waves, which phono3py's mesh samples poorly, gives 13% of the conductivity.", "The grains' walls are taken to scatter every phonon. The conductivity in grains includes 0.38 W/(m K) of tunnelling, which was calculated again with the walls' scattering added to the modes' widths. The values by axis within one grain include tunnelling.", "Tunnelling isn't calculated again for the mean values without four-phonon scattering and with one isotope of each element, but is held at 0.38 W/(m K).", "By the fitted force constants, the lowest optical mode at Γ is 97 cm⁻¹, with 74% of its kinetic energy on Sr (38% on Sr1 and 29% on Sr2) and 14% on O; and the lowest mode of the waves that double the cell, at q = (1/2, 0, 1/2), is 67 cm⁻¹, moving the atoms mostly perpendicular to c, with 78% of its kinetic energy on Sr (29% on Sr2 and 25% on Sr1) and 12% on O. A mode can be low because its atoms are heavy, so these shares needn't show which atom is held most loosely.", "A separate calculation of its harmonic spectrum, by frozen waves, found no imaginary mode at its own wavevectors."]}, "run_times": {"this_property": ["Drawing of randomly displaced supercells: 2 s on 4 vCPUs (AMD EPYC).", "r²SCAN single point, 52 runs: from 10 s (88 atoms, 4 k-points) to 34 s (110 atoms, 2×2×2 k-mesh) on 16 vCPUs (AMD EPYC), summing to 13 min.", "r²SCAN single point, 16 runs: from 22 s to 25 s (both of those: 66 atoms, 4 k-points) on 4 vCPUs (AMD EPYC), summing to 6.3 min.", "r²SCAN DFPT permittivity and Born charges with their ground state (22 atoms, 54 k-points, further k-points of its own for the field's response): 35 s on 16 vCPUs (AMD EPYC).", "phono3py and FourPhonon, phonon Boltzmann transport with three-phonon scattering and randomly sampled four-phonon processes, after a fit of force constants to given forces (22 atoms, 375 three-phonon q-points): 6.1 min on 16 vCPUs (AMD EPYC).", "Together these used 5.8 vCPU-hours."]}}